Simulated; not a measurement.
{"formula": "SrBiO(AsO4)", "space_group": "P-1", "property": "lattice thermal conductivity", "of": {"temperature_K": 300}, "method": {"name": "the phonons' Boltzmann equation with three-phonon, four-phonon and isotope scattering, and wave-like tunnelling between branches, on forces from r²SCAN", "program": "The DFT code, phono3py 4.13 and FourPhonon 1.3, with our own scripts for the force constants", "known_error": "In our test of r²SCAN near 300 K on 44 crystals that are bonded in three dimensions, it lay typically 13% above single crystals' measured values and 50% above polycrystals', and one in ten was off by a factor of 2."}, "notes": ["The crystal is taken as perfectly ordered, and any mixing of its elements on one kind of site, as in a solid solution, would usually lower the conductivity, and greatly if their masses differ widely.", "The conductivity is a mean over directions, for the perfect lattice as it is at 0 K, whether or not that survives to this temperature.", "The force constants were fitted to the forces in 142 randomly displaced supercells, with Born charges found by perturbation theory with r²SCAN.", "The strongest bonds set the cubic forces' share, which says little of a loosely held atom.", "The carriers' medians are weighted by the heat that each mode carries, and that of the free path needn't be the product of the other two. These medians follow whichever modes still carry the heat, so more scattering can raise them.", "Branches are counted from the lowest at each wavevector.", "The phonons' mesh has 441 wavevectors, and a listed mode's share of the heat is that of all its equivalent wavevectors together. The modes nearest Γ also stand for the longer waves that the mesh misses, so their shares, and those of the lowest frequencies, depend on the mesh.", "Tunnelling between branches is in the conductivity, and is left out of the shares of the heat and of the medians.", "Wavevectors q are in the reciprocal axes of the conventional cell.", "The vibrations are calculated without spin–orbit coupling, which can shift them with such heavy atoms.", "The remaining notes are on the crystal's structure and ground state.", "With spin–orbit coupling a gap in r²SCAN is usually too narrow, so it needn't be nearer the real one than the gap without."], "values": {"conductivity_W_per_m_K": 2.9, "conductivity_by_axis_W_per_m_K": {"a": 3.0, "b": 2.6, "c": 3.2}, "principal_conductivities_W_per_m_K": [2.3, 3.0, 3.5], "isotopically_pure_conductivity_W_per_m_K": 2.9, "conductivity_in_100_nm_grains_W_per_m_K": 2.2, "conductivity_by_axis_within_one_100_nm_grain_W_per_m_K": {"a": 2.2, "b": 2.0, "c": 2.4}, "frequency_below_which_heat_is_carried_in_100_nm_grains_cm-1": {"50%": 46, "90%": 235}, "percent_of_heat_by_the_lowest_three_branches_in_100_nm_grains": 73, "lattice_thermal_diffusivity_mm2_per_s": 1.4, "isochoric_heat_capacity_MJ_per_m3_K": 2.05, "heat_carriers": {"median_free_path_nm": 28, "median_speed_km_per_s": 2.2, "median_lifetime_ps": 12, "percent_of_heat_capacity_that_carries_half_the_heat": 1.0}, "frequency_below_which_heat_is_carried_cm-1": {"50%": 39, "90%": 147}, "percent_of_heat_by_frequency_cm-1": {"0 to 50": 66, "50 to 100": 20, "100 to 150": 4, "150 to 200": 2, "200 to 250": 1, "250 to 300": 0, "300 to 350": 0, "350 to 400": 1, "400 to 450": 1, "over 450": 4}, "percent_of_heat_by_branch": {"1": 30, "2": 30, "3": 20, "4": 1, "5": 2, "6": 1, "7 to 48": 16}, "modes_that_carry_the_most_heat": [{"branch": 2, "at": "q = (1/9, 0, 0)", "equivalent_wavevectors": 2, "frequency_cm-1": 16, "speed_km_per_s": 2.4, "lifetime_ps": 95, "percent_of_heat": 2.5}, {"branch": 2, "at": "q = (0, 0, 1/7)", "equivalent_wavevectors": 2, "frequency_cm-1": 22, "speed_km_per_s": 3.3, "lifetime_ps": 34, "percent_of_heat": 1.8}, {"branch": 3, "at": "q = (1/9, 0, 0)", "equivalent_wavevectors": 2, "frequency_cm-1": 28, "speed_km_per_s": 4.0, "lifetime_ps": 23, "percent_of_heat": 1.8}, {"branch": 3, "at": "q = (0, 1/7, 0)", "equivalent_wavevectors": 2, "frequency_cm-1": 30, "speed_km_per_s": 3.8, "lifetime_ps": 24, "percent_of_heat": 1.7}, {"branch": 2, "at": "q = (1/9, 0, −1/7)", "equivalent_wavevectors": 2, "frequency_cm-1": 18, "speed_km_per_s": 2.4, "lifetime_ps": 54, "percent_of_heat": 1.6}, {"branch": 1, "at": "q = (0, 1/7, 0)", "equivalent_wavevectors": 2, "frequency_cm-1": 13, "speed_km_per_s": 1.9, "lifetime_ps": 90, "percent_of_heat": 1.6}, {"branch": 3, "at": "q = (1/9, 0, −1/7)", "equivalent_wavevectors": 2, "frequency_cm-1": 34, "speed_km_per_s": 4.3, "lifetime_ps": 16, "percent_of_heat": 1.5}, {"branch": 1, "at": "q = (0, 0, 1/7)", "equivalent_wavevectors": 2, "frequency_cm-1": 14, "speed_km_per_s": 1.9, "lifetime_ps": 82, "percent_of_heat": 1.4}], "heat_capacity_weighted_anharmonic_linewidth_percent_of_frequency": 2.9, "cubic_forces_at_classical_thermal_displacements_percent_of_harmonic": 16, "four_phonon_percent_of_heat_carrying_phonons_scattering": 8, "tunnelling_percent_of_conductivity": 8}, "structure": {"cell": {"a": 5.859, "b": 7.063, "c": 7.11, "alpha": 105.67, "beta": 110.55, "gamma": 100.45}, "sites": [["Sr", "2i", 0.1816, 0.115, 0.3287], ["Bi", "2i", 0.4087, 0.7448, 0.9646], ["As", "2i", 0.1802, 0.656, 0.3672], ["O", "2i", 0.0433, 0.226, 0.6315], ["O", "2i", 0.0533, 0.4061, 0.2003], ["O", "2i", 0.2602, 0.9941, 0.969], ["O", "2i", 0.3716, 0.6666, 0.6154], ["O", "2i", 0.3885, 0.8006, 0.3034]], "relaxed_in": "r²SCAN", "starting_structure": "a guess, made by putting other elements into another crystal's structure, and relaxing or resizing it with learned potentials"}, "ground_state": {"method": "r²SCAN", "program": "dft", "energy_above_hull_meV_per_atom": 0, "magnetic_order": "none"}, "notes_on_the_results": {"notes": ["The direction of the lowest principal value lies 36° from b.", "The conductivity would be 8% higher without four-phonon scattering, and unchanged in the relaxation-time approximation.", "Our own correction for the longest sound waves, which phono3py's mesh samples poorly, gives 13% of the conductivity.", "The grains' walls are taken to scatter every phonon. The conductivity in grains includes 0.24 W/(m K) of tunnelling, which was calculated again with the walls' scattering added to the modes' widths. The values by axis within one grain include tunnelling.", "Tunnelling isn't calculated again for the mean values without four-phonon scattering and with one isotope of each element, but is held at 0.24 W/(m K).", "By the fitted force constants, the lowest optical mode at Γ is 72 cm⁻¹, with 60% of its kinetic energy on Bi, 18% on Sr, 12% on As and 11% on O; and the lowest mode of the waves that double the cell, at q = (0, 1/2, 1/2), is 32 cm⁻¹, with 54% of its kinetic energy on Bi, 16% on O, 15% on As and 15% on Sr. Under 40 cm⁻¹ the fit can be off by tens of cm⁻¹, and can hide a weak instability. A mode can be low because its atoms are heavy, so these shares needn't show which atom is held most loosely.", "A separate calculation of its harmonic spectrum, by frozen waves, found no imaginary mode at its own wavevectors.", "The remaining notes are on the crystal's structure and ground state.", "Without spin–orbit coupling, a wide gap in r²SCAN of an oxide of Bi is typically within about 10% of the measured edge of absorption."]}, "run_times": {"this_property": ["Drawing of randomly displaced supercells: 3 s on 4 vCPUs (AMD EPYC).", "r²SCAN single point, 120 runs: from 7 s (64 atoms, 4 k-points) to 22 s (80 atoms, 6 k-points) on 16 vCPUs (AMD EPYC), summing to 25 min.", "r²SCAN single point, 26 runs: from 14 s (48 atoms, 4 k-points) to 25 s (80 atoms, 2 k-points) on 4 vCPUs (AMD EPYC), summing to 8.1 min.", "r²SCAN DFPT permittivity and Born charges with their ground state (16 atoms, 36 k-points, further k-points of its own for the field's response): 22 s on 16 vCPUs (AMD EPYC).", "phono3py and FourPhonon, phonon Boltzmann transport with three-phonon scattering and randomly sampled four-phonon processes, after a fit of force constants to given forces (16 atoms, 441 three-phonon q-points): 9.1 min on 16 vCPUs (AMD EPYC).", "Together these used 9.6 vCPU-hours."]}}